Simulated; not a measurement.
{"formula": "YSn", "space_group": "Pnma", "property": "plasma frequency and Fermi velocity", "method": {"name": "r²SCAN", "program": "The DFT code and BoltzTraP2 26.3.1", "known_error": "In our tests on 28 metals, its plasma frequencies missed the measured ones by 13% in the median and were mostly too high, most of all in the magnets Fe and FeSn, at 1.7 and 2.6 times the measured."}, "notes": ["BoltzTraP2 interpolated the bands from 175 irreducible k-points. The sums over the Fermi surface are at 300 K, without spin–orbit coupling. The plasma frequency is Drude's, unscreened. All electrons are taken to have one mean free path λ, which isn't calculated. Correlations that make electrons heavier are left out."], "values": {"plasma_frequency_eV": 3.42, "rms_fermi_velocity_1e5_m_per_s": 5.32, "resistivity_times_mean_free_path_1e-16_ohm_m2": 22.7, "lowest_plasma_frequency_eV": 1.97, "highest_plasma_frequency_eV": 5.06, "resistivity_times_mean_free_path_along_best_axis_1e-16_ohm_m2": 10.3, "resistivity_times_mean_free_path_along_worst_axis_1e-16_ohm_m2": 66.0}, "structure": {"cell": {"a": 8.413, "b": 4.262, "c": 6.139}, "sites": [["Y", "4c", 0.1815, 0.25, 0.1243], ["Sn", "4c", 0.0451, 0.25, 0.6564]], "relaxed_in": "r²SCAN", "starting_structure": "a guess, made by putting other elements into a known structure and scaling its cell"}, "ground_state": {"method": "r²SCAN", "program": "dft", "energy_above_hull_meV_per_atom": 13, "magnetic_order": "none"}, "notes_on_the_results": {"notes": ["The plasma frequency is 5.06 eV along b, 2.35 along c and 1.97 along a, with a root mean square of 3.42. On their own k-mesh, these sums have 0.44 states per eV and atom at the Fermi level.", "The resistivity times λ is 10.3 × 10⁻¹⁶ Ω m² along b, 49.7 along c and 66.0 along a, with a harmonic mean of 22.7.", "The remaining notes are on the crystal's structure and ground state.", "The crystal lies 13 meV per atom above another structure of this formula, one built by analogy in space group Cmcm."]}, "run_times": {"this_property": ["r²SCAN single point with band energies (8 atoms, 210 k-points, bands at 69 k-points): 19 s on 4 vCPUs (AMD EPYC).", "r²SCAN single point with band energies, 2 runs (8 atoms, 210 k-points): 12 s (bands at 320 k-points) and 25 s (bands at 175 k-points) on 16 vCPUs (AMD EPYC).", "BoltzTraP2, band interpolation and Boltzmann transport, 2 runs (8 atoms, 5 bands): 3 s (69 irreducible k-points) and 3 s (175 irreducible k-points) on 4 vCPUs (AMD EPYC).", "Together these used 12 vCPU-minutes."]}}